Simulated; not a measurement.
{"series": "Adsorption of compounds of W on hydroxylated α-Al₂O₃(0001), with 15.3 bridging OH per nm²", "what_changes": "the ligands", "about": "These values are gathered from the members' own records, and the series may have further members that aren't given here. A pair of members is compared in the methods that have both. The methods disagree on it if two put it in opposite orders, each by more than any stated margin, and it's otherwise too close to tell if one is within that margin. Signs are counted likewise. A percentage is null where the mean size is within the margin. Agreement between methods doesn't show that they're right.", "quantities": [{"quantity": "adsorption energy, in eV", "methods_and_checks": ["Plane-wave PAW DFT, with one adsorbate in a periodic slab's cell. A learned potential proposed the poses, r²SCAN+rVV10 relaxed the best, and the other functionals took its lowest structure, which they relaxed again on metals and left as it was elsewhere, so another form may be lower in them. Each value is for the lowest structure found in which the adsorbate stays whole, counted from the clean slab and the free adsorbate, and is negative for binding. A member that reacted in every start, or in effect in its lowest structure, is missing. Reactions weren't searched for and no barrier was calculated, so a member with no remark on a lower product may be only metastable too. Members can also differ in their cell, as each one's coverage shows, and unlike surfaces in their slab's thickness and in how fully they're ended."], "members": [{"member": "WO2Cl2", "note": "0.7 per nm²; W bonded to the surface's O at 2.11 Å, hydrogen-bonded, with 1 Al–O bond of the slab opened; its class is unchecked against measurements", "r²SCAN+rVV10": -1.22, "rev-vdW-DF2": -1.04, "RPBE-D3": -1.1, "HSE06-D3": -1.41, "ωB97M-V": -1.21}, {"member": "WOF4", "note": "0.7 per nm²; W bonded to the surface's O at 2.29 Å, hydrogen-bonded; its class is unchecked against measurements", "r²SCAN+rVV10": -1.43, "rev-vdW-DF2": -1.18, "RPBE-D3": -1.21, "HSE06-D3": -1.48, "ωB97M-V": -1.44}, {"member": "WOCl4", "note": "0.7 per nm²; W bonded to the surface's O at 2.01 Å, hydrogen-bonded, with 1 Al–O bond of the slab opened; its class is unchecked against measurements", "r²SCAN+rVV10": -1.09, "rev-vdW-DF2": -0.98, "RPBE-D3": -1.06, "HSE06-D3": -1.31, "ωB97M-V": -1.07}, {"member": "WCl5", "note": "0.7 per nm²; W bonded to the surface's O at 1.80 Å, hydrogen-bonded, with 1 Al–O and 1 O–H bonds of the slab opened; its class is unchecked against measurements", "r²SCAN+rVV10": -2.11, "rev-vdW-DF2": -1.98, "RPBE-D3": -2.03, "HSE06-D3": -2.43, "ωB97M-V": -2.16}, {"member": "WF6", "note": "0.7 per nm²; W bonded to the surface's O at 1.83 Å, hydrogen-bonded, with 1 O–H bond of the slab opened; its class is unchecked against measurements", "r²SCAN+rVV10": -1.43, "rev-vdW-DF2": -1.19, "RPBE-D3": -0.93, "HSE06-D3": -1.39, "ωB97M-V": -1.35}, {"member": "WCl6", "note": "0.7 per nm²; W bonded to the surface's O at 1.78 Å, hydrogen-bonded, with 1 Al–O and 1 O–H bonds of the slab opened; its class is unchecked against measurements", "r²SCAN+rVV10": -0.96, "rev-vdW-DF2": -0.88, "RPBE-D3": -0.78, "HSE06-D3": -1.33, "ωB97M-V": -1.32}, {"member": "W(CO)6", "note": "0.7 per nm²; hydrogen-bonded; its class is unchecked against measurements", "r²SCAN+rVV10": -0.46, "rev-vdW-DF2": -0.38, "RPBE-D3": -0.51, "HSE06-D3": -0.57, "ωB97M-V": -0.48}, {"member": "WCp2H2", "note": "0.7 per nm²; no bond to the surface; its class is unchecked against measurements", "r²SCAN+rVV10": -0.95, "rev-vdW-DF2": -0.85, "RPBE-D3": -1.05, "HSE06-D3": -1.14, "ωB97M-V": -1.01}, {"member": "W(NtBu)2(NMe2)2", "note": "0.7 per nm²; no bond to the surface; its class is unchecked against measurements", "r²SCAN+rVV10": -1.08, "rev-vdW-DF2": -0.9, "RPBE-D3": -1.16, "HSE06-D3": -1.23, "ωB97M-V": -1.18}], "agreement": {"margin": 0.05, "all methods": {"on_each_member's_sign": {"agree": 9, "disagree": 0}, "on_each_pair's_order": {"agree": 19, "disagree": 10, "too_close_to_tell": 7}}, "rev-vdW-DF2 against r²SCAN+rVV10": {"on_each_member's_sign": {"agree": 9, "disagree": 0}, "on_each_pair's_order": {"agree": 31, "disagree": 0, "too_close_to_tell": 5}, "mean_difference": 0.15, "mean_absolute_difference_as_percent_of_the_mean_size": 12.6, "mean_absolute_difference_in_changes_between_members_as_percent_of_their_mean_size": 15.2}, "RPBE-D3 against r²SCAN+rVV10": {"on_each_member's_sign": {"agree": 9, "disagree": 0}, "on_each_pair's_order": {"agree": 24, "disagree": 5, "too_close_to_tell": 7}, "mean_difference": 0.1, "mean_absolute_difference_as_percent_of_the_mean_size": 12.7, "mean_absolute_difference_in_changes_between_members_as_percent_of_their_mean_size": 42.2}, "HSE06-D3 against r²SCAN+rVV10": {"on_each_member's_sign": {"agree": 9, "disagree": 0}, "on_each_pair's_order": {"agree": 30, "disagree": 1, "too_close_to_tell": 5}, "mean_difference": -0.173, "mean_absolute_difference_as_percent_of_the_mean_size": 15.3, "mean_absolute_difference_in_changes_between_members_as_percent_of_their_mean_size": 29.7}, "ωB97M-V against r²SCAN+rVV10": {"on_each_member's_sign": {"agree": 9, "disagree": 0}, "on_each_pair's_order": {"agree": 28, "disagree": 3, "too_close_to_tell": 5}, "mean_difference": -0.0544, "mean_absolute_difference_as_percent_of_the_mean_size": 6.6, "mean_absolute_difference_in_changes_between_members_as_percent_of_their_mean_size": 25.2}}}]}